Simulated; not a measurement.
{"formula": "Ba4GdPd3O12", "space_group": "C2/m", "property": "Bader charges", "method": {"name": "r²SCAN, with Bader's analysis of the density", "program": "our DFT code", "known_error": "In our tests on over 100 crystals, our DFT code's and VASP's mean charges of an element differed by 0.01 e in the median, and by about 0.3 e at most, in perchlorates, where our DFT code's match a calculation with all the electrons."}, "notes": ["Sites are numbered by element in the order of the structure's list, and are given only where an element's atoms differ by 0.05 e or more.", "A Bader charge is not an oxidation state: in a salt it's usually smaller, and in an alloy it also counts how the atoms share the space.", "Our own script averages the atoms' charges, and gives any maximum of the density on a bond between two like atoms of a non-metal or metalloid to those atoms.", "Electrons between the atoms, as in an electride, count as an atom's unless the density has a maximum there.", "The remaining notes are on the crystal's structure and ground state.", "Without a U, r²SCAN can turn an insulating oxide or halide with moments into a metal.", "r²SCAN can choose the wrong magnetic order in a metal."], "caution": "The crystal's structure or ground state is in some doubt; see the notes after the results.", "values": {"mean_charges_e": {"Ba": 1.62, "Gd": 2.11, "Pd": 1.48, "O": -1.08}, "charges_of_unlike_sites_e": {"Pd1": 1.41, "Pd2": 1.51, "O1": -1.14, "O2": -1.02, "O3": -1.16, "O4": -1.02}, "mean_basin_volumes_Å3": {"Ba": 23.3, "Gd": 13.5, "Pd": 10.6, "O": 13.3}}, "structure": {"cell": {"a": 10.178, "b": 5.858, "c": 10.835, "beta": 112.49}, "sites": [["Ba", "4i", 0.1301, 0, 0.3804], ["Ba", "4i", 0.2756, 0, 0.8581], ["Gd", "2a", 0, 0, 0], ["Pd", "2d", 0, 0.5, 0.5], ["Pd", "4i", 0.4294, 0, 0.2368], ["O", "4i", 0.2366, 0, 0.1001], ["O", "4i", 0.378, 0, 0.6076], ["O", "8j", 0.0117, 0.2592, 0.8555], ["O", "8j", 0.1144, 0.2751, 0.6402]], "relaxed_in": "r²SCAN", "starting_structure": "a guess, made by putting other elements into another crystal's structure, and relaxing or resizing it with learned potentials"}, "ground_state": {"method": "r²SCAN", "program": "our DFT code", "energy_above_hull_meV_per_atom": 4, "magnetic_order": "ferromagnetic"}, "notes_on_the_results": {"notes": ["The remaining notes are on the crystal's structure and ground state.", "The ground state's Fermi level lies about 0.2 eV below a gap of about 2.0 eV, with 1 hole between them for every 20 atoms. A functional without exact exchange, or a high symmetry, can spread out a carrier that the real crystal traps."]}, "run_times": {"this_property": ["Our DFT code, r²SCAN single point with Bader charges (20 atoms, 480 k-points, spin-polarised): 4.2 min on 16 vCPUs (Intel Xeon)."]}}